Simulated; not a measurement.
{"material": "Pm-3m NbO(100) on F-43m Li₂AgSb(100)", "family": "metals on semiconductors and insulators", "design": {"substrate": "Li2AgSb", "film": "NbO", "fit": 1}, "method": "One abrupt interface between two stoichiometric slabs in vacuum, at 0 K, with the film strained to the substrate. Indices are on the axes of each space group's standard setting. Each crystal was relaxed beforehand in r²SCAN+rVV10 in VASP. The learned potential PET-MAD ranked its faces and endings, and with D3 chose the arrangement, and but for magnetic metals and some other magnets set the film's thinning and inner displacements and each slab's far face, which DFT holds as they are. r²SCAN+rVV10 in our DFT code (PAW, 480 eV, dipole correction) relaxed up to 6 Å on each side of the interface, and the same atoms of each slab alone, for up to three pairs of endings. The values are those of the pair with the highest work of separation less the cost of its two cuts, which is the potential's less what the bare slabs gain in DFT. Band edges are those of the unstrained bulk crystals in HSE06, plus any spin–orbit shift from r²SCAN in VASP, lined up by the atoms' potentials in each slab's middle, and followed to the interface along any field there.", "check_against_measurements": {"summary": "The barriers were compared with published measurements on 249 pairs, whatever face was measured and with a pair's two barriers related by its measured gap, and were 0.45 eV off for electrons and 0.53 for holes (root mean square), with the largest misses on wide gaps. Their differences between two substrates under one metal beat predicting none, though for electrons only narrowly without the gaps of over 5 eV, but those between two metals on one substrate didn't: they were 0.44 eV off against 0.38, though 70% of those measured at 0.2 eV or more had the right sign. The works were compared with those of 62 pairs, mostly from liquid drops on ceramics or glass and then raised by 28% (the median by which the solid metals' calculated surface energies exceed their liquids' measured surface tensions), and were 0.76 J/m² too high on average, most of all on nitrides, SiC and diamond, and their differences were worse than predicting none (1.04 against 0.54 J/m²). The dipole is unchecked. Where two metals' barriers were calculated to differ by 0.65 eV or more, the measured difference was typically a third of that, so a ranking of metals is the calculation's, and may not hold in real contacts. The 25 electron barriers that were calculated at 0.6 eV or less, with 1.5 eV or more for holes, were 0.5 eV too low on average. About a fifth of the library was added after this comparison: most of its magnets, ordered alloys and semimetals, every crystal of over 24 atoms, and those with Pr, Nd or a noble gas. Eleven electron barriers with those metals, seven of them Cr's, were then 0.77 eV off, or 0.43 without Cr on BN, which was 2.2 eV too low. Three more were stopped unfinished.", "properties": {"electron barrier": {"bar": "missed, with an error in a change of substrate of 0.63 eV, against a bar of 0.40 and 1.31 for predicting no change", "least_change_taken_as_resolved": "0.65 eV"}, "hole barrier": {"bar": "missed, with an error in a change of substrate of 0.80 eV, against a bar of 0.40 and 1.71 for predicting no change", "least_change_taken_as_resolved": "0.8 eV"}}, "failed": {"a barrier's change between two metals on one substrate": "an error of 0.44 eV, against a bar of 0.40 and 0.38 for predicting no change", "work of separation": "an error in a change of 1.04 J/m², against a bar of 0.45 and 0.54 for predicting no change"}}, "warnings": ["Nothing tests how far the two crystals would react in time, or whether this interface could be grown. Other faces, endings or oxygen contents can give very different values."], "caution": "Some of these results are doubtful; see the notes after them.", "substrate": {"formula": "Li2AgSb", "space_group": "F-43m", "lattice_lengths_A": [6.583, 6.583, 6.583], "face": "(100)", "cells_in_the_ending": 2, "outer_planes_before_relaxing": "LiAg, Li₂Sb₂ at 1.6 Å", "on_the_relaxed_bare_face": "each element's outermost atom lies at a depth of 0.0 Å for Li, 0.5 Å for Ag and 1.3 Å for Sb", "hse06_gap_eV": 0.67, "r2scan_rvv10_gap_without_spin_orbit_coupling_eV": 0.7, "spin_orbit_coupling_included": true, "bare_ionisation_energy_eV": 2.9, "bare_electron_affinity_eV": 2.24}, "film": {"formula": "NbO", "space_group": "Pm-3m", "lattice_lengths_A": [4.208, 4.208, 4.208], "face": "(100)", "cells_in_the_ending": 1, "outer_planes_before_relaxing": "Nb₂O, NbO₂ at 2.1 Å", "on_the_relaxed_bare_face": "each element's outermost atom lies at a depth of 0.0 Å for O and 0.6 Å for Nb", "note": "The lattice lengths are the unstrained crystal's, and the bare levels the strained film's.", "bare_work_function_eV": 2.99}, "fit": "5 cells of NbO(100) on 4 of Li₂AgSb(100), with [012] along [01-1], in 86.7 Å² and 202 atoms; the film is strained by −1.1% and −1.1% in the plane and +0.5% along its normal", "values": {"electron_barrier_eV": 0.98, "hole_barrier_eV": -0.31, "work_of_separation_J_per_m2": 1.94, "shortest_distance_across_A": 1.96, "interface_dipole_eV": -0.23}, "standard_errors": {"electron_barrier_eV": 0.31, "hole_barrier_eV": 0.31, "interface_dipole_eV": 0.31}, "definitions": {"electron_barrier_eV": "The substrate's conduction edge less the Fermi level.", "hole_barrier_eV": "The Fermi level less the substrate's valence edge.", "work_of_separation_J_per_m2": "The energy to part the interface into two relaxed slabs, with the film still strained.", "shortest_distance_across_A": "The shortest distance between an atom of the substrate and one of the film.", "interface_dipole_eV": "How far joining raises the film's levels against the substrate's, from where a common vacuum level puts them.", "standard_errors": "Rough allowances for tied endings, a field in a slab, charge in r²SCAN's bands or a semimetal's gap on the k-mesh. They aren't statistical, and leave out the method's own error."}, "search": ["the learned potential PET-MAD, with D3's dispersion, relaxed 64 placings of 2 pairs of endings, and has a work of separation of 2.06 J/m² for this one", "Li₂AgSb(100) is made neutral by a partly filled outer plane, and ends, before relaxing and in 2 cells of its face, in LiAg, Li₂Sb₂ at 1.6 Å", "NbO ends, before relaxing and in one cell of its face, in Nb₂O, NbO₂ at 2.1 Å"], "other_endings": ["in the same DFT with NbO ending in NbO₂, Nb₂O at 2.1 Å, which ranks 0.81 J/m² behind: electron barrier 1.09 eV, hole barrier −0.42 eV, dipole −0.39 eV and work of separation 1.11 J/m², with a bare work function of 2.93 eV for NbO and O–Li nearest across (its joined cell's furthest atom, of Li, moved 1.75 Å; less sure, for charge in r²SCAN's own bands, a negative barrier, a rearranged joined cell and the start of a reaction or of mixing)"], "bonding": "shortest distance across 1.96 Å (O–Li, the film's atom first); contacts within 1.17 times their covalent radii and 0.7 Å of both atoms' shortest: O–Li 3.5 per nm² at 1.96–2.23 Å, Nb–Li 9.2 per nm² at 2.77–3.22 Å, Nb–Ag 9.2 per nm² at 2.82–3.07 Å, Nb–Sb 12.7 per nm² at 2.86–3.41 Å", "structure": {"cell_A": [[0.0, 9.31, 0.0], [-9.31, 0.0, 0.0], [0.0, 0.0, 48.0]], "symbols": "Li Ag Li Sb Li Sb Li Ag Li Ag Li Sb Li Sb Li Ag Li Ag Li Sb Li Sb Li Ag Li Ag Li Sb Li Sb Li Ag Li Ag Li Sb Li Sb Li Ag Li Ag Li Sb Li Sb Li Li Ag Ag Li Sb Li Sb Li Ag Li Ag Li Sb Li Sb Li Ag Li Ag Li Sb Li Sb Li Ag Li Ag Li Sb Li Sb Li Ag Li Ag Li Sb Li Sb Li Ag Li Ag Li Sb Li Sb Li Ag Li Ag Li Sb Li Sb Li Li Ag Ag Li Sb Li Sb Li Ag Nb O O Nb Nb O Nb O O Nb Nb O Nb O O Nb Nb O Nb O O Nb Nb O Nb O O Nb Nb O Nb O O Nb Nb O Nb O O Nb Nb O Nb O O Nb Nb O Nb O O Nb Nb O Nb O O Nb Nb O Nb O O Nb Nb O Nb O O Nb Nb O Nb O O Nb Nb O Nb O O Nb Nb O Nb O O Nb Nb O", "substrate_atoms": 112, "positions_from_the_learned_potential_A": [[-2.33, 2.34, 6.58], [-0.0, 4.67, 7.12], [-2.54, 4.82, 8.12], [-0.05, 7.2, 7.89], [-6.77, 4.49, 8.12], [-9.26, 2.13, 7.88], [-0.0, 0.01, 9.8], [-6.98, 2.33, 9.74], [-9.31, 4.66, 9.69], [-2.33, 2.33, 9.54], [-0.04, 2.35, 11.29], [-6.99, 4.68, 11.31], [-9.27, 6.97, 11.29], [-2.32, 4.64, 11.31], [-2.33, 2.33, 12.93], [-9.31, 4.65, 12.93], [-6.98, 2.33, 12.93], [-9.31, 0.0, 12.93], [-2.33, 4.65, 14.57], [-9.31, 6.98, 14.57], [-6.98, 4.65, 14.57], [-9.31, 2.33, 14.57], [-9.31, 0.0, 16.22], [-6.98, 2.33, 16.22], [-9.31, 4.65, 16.22], [-2.33, 2.33, 16.22], [-9.31, 2.33, 17.86], [-6.98, 4.65, 17.86], [-9.31, 6.98, 17.86], [-2.33, 4.65, 17.86], [-2.33, 2.33, 19.51], [0.0, 4.65, 19.51], [-6.98, 2.33, 19.51], [-9.31, 0.0, 19.51], [-2.33, 4.65, 21.16], [-9.31, 6.98, 21.16], [-6.98, 4.65, 21.16], [-9.31, 2.33, 21.16], [-9.31, 0.0, 22.8], [-6.98, 2.33, 22.8], [-9.31, 4.65, 22.8], [-2.33, 2.33, 22.8], [-0.09, 2.33, 24.45], [-6.93, 4.65, 24.44], [-9.29, 6.76, 24.42], [-2.2, 4.69, 24.42], [-1.6, 3.66, 26.85], [-6.83, 2.3, 26.28], [-8.33, 4.91, 26.75], [-0.16, 8.98, 26.12], [-2.17, 6.68, 26.5], [-1.13, 8.36, 28.77], [-6.07, 4.12, 28.5], [-8.7, 2.78, 28.63], [-0.4, 5.68, 28.76], [-3.09, 4.84, 28.79], [-6.98, 6.99, 6.58], [-4.66, 0.01, 7.12], [-7.2, 0.17, 8.12], [-4.7, 2.55, 7.89], [-2.12, 9.15, 8.12], [-4.61, 6.79, 7.88], [-4.66, 4.66, 9.8], [-2.33, 6.99, 9.74], [-4.65, 0.01, 9.69], [-6.98, 6.98, 9.54], [-4.69, 7.0, 11.29], [-2.34, 0.03, 11.31], [-4.61, 2.31, 11.29], [-6.98, 9.29, 11.31], [-6.98, 6.98, 12.93], [-4.65, 0.0, 12.93], [-2.33, 6.98, 12.93], [-4.65, 4.65, 12.93], [-6.98, 0.0, 14.57], [-4.65, 2.33, 14.57], [-2.33, 0.0, 14.57], [-4.65, 6.98, 14.57], [-4.65, 4.65, 16.22], [-2.33, 6.98, 16.22], [-4.65, 0.0, 16.22], [-6.98, 6.98, 16.22], [-4.65, 6.98, 17.86], [-2.33, 0.0, 17.86], [-4.65, 2.33, 17.86], [-6.98, 0.0, 17.86], [-6.98, 6.98, 19.51], [-4.65, 0.0, 19.51], [-2.33, 6.98, 19.51], [-4.65, 4.65, 19.51], [-6.98, 0.0, 21.16], [-4.65, 2.33, 21.16], [-2.33, 0.0, 21.16], [-4.65, 6.98, 21.16], [-4.65, 4.65, 22.8], [-2.33, 6.98, 22.8], [-4.65, 0.0, 22.8], [-6.98, 6.98, 22.8], [-4.5, 6.99, 24.39], [-2.4, 9.28, 24.42], [-4.21, 2.45, 24.66], [-7.23, 0.03, 24.51], [-6.91, 7.07, 26.09], [-2.74, 0.14, 27.05], [-4.91, 0.03, 25.86], [-4.57, 4.87, 26.03], [-7.82, 9.28, 28.57], [-4.15, 2.5, 27.53], [-1.96, 1.83, 28.79], [-4.71, 7.15, 27.91], [-5.01, 0.46, 28.71], [-7.18, 6.55, 28.77], [-8.7, 2.81, 41.29], [-7.77, 4.67, 41.42], [-1.25, 3.74, 41.42], [-1.24, 3.73, 39.38], [-7.77, 4.67, 39.39], [-0.32, 5.6, 39.2], [-8.7, 2.81, 37.11], [-7.77, 4.67, 37.18], [-1.25, 3.74, 37.18], [-1.29, 3.76, 35.07], [-7.77, 4.68, 35.08], [-0.32, 5.61, 35.06], [-8.69, 2.84, 32.87], [-7.76, 4.7, 32.94], [-1.26, 3.72, 32.94], [-1.21, 3.73, 30.84], [-7.81, 4.63, 30.85], [-0.32, 5.62, 30.83], [-1.26, 8.39, 41.29], [-0.32, 0.95, 41.42], [-3.11, 0.01, 41.42], [-3.1, 0.01, 39.38], [-0.32, 0.95, 39.39], [-2.18, 1.88, 39.2], [-1.25, 8.39, 37.11], [-0.32, 0.95, 37.18], [-3.11, 0.02, 37.18], [-3.12, 0.02, 35.09], [-0.33, 0.93, 35.09], [-2.18, 1.88, 35.06], [-1.25, 8.4, 32.93], [-0.32, 0.97, 32.97], [-3.1, 0.07, 32.97], [-3.0, 9.25, 30.9], [-0.3, 0.95, 30.89], [-2.2, 1.89, 30.72], [-4.98, 0.94, 41.29], [-4.04, 2.81, 41.42], [-6.84, 1.87, 41.42], [-6.82, 1.87, 39.38], [-4.04, 2.81, 39.39], [-5.9, 3.74, 39.2], [-4.97, 0.95, 37.11], [-4.04, 2.81, 37.18], [-6.84, 1.88, 37.18], [-6.81, 1.87, 35.07], [-4.04, 2.81, 35.06], [-5.91, 3.74, 35.05], [-4.97, 0.97, 32.89], [-4.05, 2.82, 32.89], [-6.84, 1.88, 32.94], [-6.88, 1.94, 30.83], [-4.16, 2.66, 30.7], [-5.9, 3.8, 30.59], [-6.84, 6.53, 41.29], [-5.9, 8.39, 41.42], [-8.7, 7.46, 41.42], [-8.69, 7.45, 39.38], [-5.91, 8.39, 39.39], [-7.77, 0.01, 39.2], [-6.84, 6.53, 37.11], [-5.9, 8.39, 37.18], [-8.7, 7.47, 37.18], [-8.67, 7.46, 35.09], [-5.9, 8.41, 35.07], [-7.77, 0.02, 35.06], [-6.82, 6.55, 32.91], [-5.93, 8.44, 32.94], [-8.69, 7.47, 32.99], [-8.74, 7.52, 30.91], [-5.9, 8.27, 30.81], [-7.73, 0.04, 30.8], [-3.12, 4.67, 41.29], [-2.18, 6.53, 41.42], [-4.98, 5.6, 41.42], [-4.96, 5.59, 39.38], [-2.18, 6.53, 39.39], [-4.04, 7.46, 39.2], [-3.11, 4.67, 37.11], [-2.18, 6.53, 37.18], [-4.98, 5.6, 37.18], [-4.94, 5.58, 35.07], [-2.21, 6.48, 35.08], [-4.05, 7.47, 35.04], [-3.13, 4.64, 32.96], [-2.15, 6.51, 32.97], [-5.0, 5.55, 32.94], [-4.99, 5.69, 30.83], [-2.19, 6.54, 30.89], [-4.01, 7.48, 31.12]], "relaxed_positions_A": [[-2.33, 2.34, 6.58], [-0.0, 4.67, 7.12], [-2.54, 4.82, 8.12], [-0.05, 7.2, 7.89], [-6.77, 4.49, 8.12], [-9.26, 2.13, 7.88], [-0.0, 0.01, 9.8], [-6.98, 2.33, 9.74], [-9.31, 4.66, 9.69], [-2.33, 2.33, 9.54], [-0.04, 2.35, 11.29], [-6.99, 4.68, 11.31], [-9.27, 6.97, 11.29], [-2.32, 4.64, 11.31], [-2.33, 2.33, 12.93], [-9.31, 4.65, 12.93], [-6.98, 2.33, 12.93], [-9.31, 0.0, 12.93], [-2.33, 4.65, 14.57], [-9.31, 6.98, 14.57], [-6.98, 4.65, 14.57], [-9.31, 2.33, 14.57], [-9.31, 0.0, 16.22], [-6.98, 2.33, 16.22], [-9.31, 4.65, 16.22], [-2.33, 2.33, 16.22], [-9.31, 2.33, 17.86], [-6.98, 4.65, 17.86], [-9.31, 6.98, 17.86], [-2.33, 4.65, 17.86], [-2.33, 2.33, 19.51], [0.0, 4.65, 19.51], [-6.98, 2.33, 19.51], [-9.31, 0.0, 19.51], [-2.33, 4.65, 21.16], [-9.31, 6.98, 21.16], [-6.98, 4.65, 21.16], [-9.31, 2.33, 21.16], [-9.31, 0.0, 22.8], [-6.98, 2.33, 22.8], [-9.31, 4.65, 22.8], [-2.33, 2.33, 22.8], [-0.09, 2.35, 24.54], [-6.94, 4.65, 24.46], [-9.28, 6.64, 24.55], [-2.23, 4.69, 24.44], [-1.63, 3.73, 26.95], [-6.8, 2.35, 26.31], [-8.32, 4.94, 26.85], [-0.2, 8.85, 26.18], [-2.17, 6.64, 26.62], [-1.11, 8.41, 28.9], [-6.07, 4.09, 28.65], [-8.73, 2.79, 28.77], [-0.43, 5.68, 28.9], [-3.16, 4.88, 28.92], [-6.98, 6.99, 6.58], [-4.66, 0.01, 7.12], [-7.2, 0.17, 8.12], [-4.7, 2.55, 7.89], [-2.12, 9.15, 8.12], [-4.61, 6.79, 7.88], [-4.66, 4.66, 9.8], [-2.33, 6.99, 9.74], [-4.65, 0.01, 9.69], [-6.98, 6.98, 9.54], [-4.69, 7.0, 11.29], [-2.34, 0.03, 11.31], [-4.61, 2.31, 11.29], [-6.98, 9.29, 11.31], [-6.98, 6.98, 12.93], [-4.65, 0.0, 12.93], [-2.33, 6.98, 12.93], [-4.65, 4.65, 12.93], [-6.98, 0.0, 14.57], [-4.65, 2.33, 14.57], [-2.33, 0.0, 14.57], [-4.65, 6.98, 14.57], [-4.65, 4.65, 16.22], [-2.33, 6.98, 16.22], [-4.65, 0.0, 16.22], [-6.98, 6.98, 16.22], [-4.65, 6.98, 17.86], [-2.33, 0.0, 17.86], [-4.65, 2.33, 17.86], [-6.98, 0.0, 17.86], [-6.98, 6.98, 19.51], [-4.65, 0.0, 19.51], [-2.33, 6.98, 19.51], [-4.65, 4.65, 19.51], [-6.98, 0.0, 21.16], [-4.65, 2.33, 21.16], [-2.33, 0.0, 21.16], [-4.65, 6.98, 21.16], [-4.65, 4.65, 22.8], [-2.33, 6.98, 22.8], [-4.65, 0.0, 22.8], [-6.98, 6.98, 22.8], [-4.51, 6.99, 24.41], [-2.39, 9.29, 24.45], [-4.23, 2.49, 24.68], [-7.26, 0.04, 24.58], [-6.89, 7.08, 26.18], [-2.76, 0.16, 27.15], [-4.9, 0.04, 25.87], [-4.58, 4.92, 26.12], [-7.82, 9.28, 28.61], [-4.14, 2.54, 27.59], [-2.05, 1.86, 28.99], [-4.72, 7.22, 28.01], [-5.17, 0.58, 28.77], [-7.18, 6.56, 28.93], [-8.78, 2.82, 41.41], [-7.84, 4.69, 41.54], [-1.32, 3.75, 41.54], [-1.31, 3.75, 39.51], [-7.84, 4.69, 39.51], [-0.39, 5.62, 39.33], [-8.77, 2.83, 37.24], [-7.84, 4.69, 37.31], [-1.32, 3.76, 37.31], [-1.34, 3.76, 35.2], [-7.84, 4.68, 35.2], [-0.39, 5.62, 35.14], [-8.76, 2.83, 33.05], [-7.83, 4.69, 33.07], [-1.32, 3.76, 33.07], [-1.3, 3.75, 30.98], [-7.86, 4.67, 30.99], [-0.4, 5.64, 31.03], [-1.33, 8.41, 41.41], [-0.39, 0.96, 41.54], [-3.19, 0.03, 41.54], [-3.17, 0.02, 39.51], [-0.39, 0.96, 39.51], [-2.25, 1.89, 39.33], [-1.32, 8.41, 37.24], [-0.39, 0.96, 37.31], [-3.19, 0.03, 37.31], [-3.19, 0.04, 35.2], [-0.39, 0.97, 35.21], [-2.26, 1.9, 35.13], [-1.33, 8.41, 33.07], [-0.41, 0.98, 33.11], [-3.18, 0.06, 33.08], [-3.14, 9.27, 30.99], [-0.35, 0.97, 31.03], [-2.27, 1.89, 30.93], [-5.05, 0.96, 41.41], [-4.12, 2.83, 41.54], [-6.91, 1.89, 41.54], [-6.9, 1.89, 39.51], [-4.12, 2.82, 39.51], [-5.98, 3.76, 39.33], [-5.05, 0.96, 37.24], [-4.12, 2.83, 37.31], [-6.91, 1.9, 37.31], [-6.9, 1.89, 35.2], [-4.12, 2.82, 35.19], [-5.97, 3.76, 35.13], [-5.05, 0.98, 33.01], [-4.12, 2.83, 33.02], [-6.9, 1.9, 33.07], [-6.95, 1.91, 30.96], [-4.14, 2.8, 30.86], [-5.97, 3.76, 30.86], [-6.91, 6.55, 41.41], [-5.98, 8.41, 41.54], [-8.77, 7.48, 41.54], [-8.76, 7.47, 39.51], [-5.98, 8.41, 39.51], [-7.84, 0.03, 39.33], [-6.91, 6.55, 37.24], [-5.98, 8.41, 37.31], [-8.77, 7.48, 37.31], [-8.76, 7.48, 35.22], [-5.97, 8.42, 35.2], [-7.84, 0.04, 35.14], [-6.9, 6.55, 33.07], [-5.99, 8.43, 33.08], [-8.77, 7.47, 33.12], [-8.77, 7.5, 31.06], [-5.96, 8.39, 30.96], [-7.83, 0.03, 31.13], [-3.19, 4.68, 41.41], [-2.25, 6.55, 41.54], [-5.05, 5.61, 41.54], [-5.03, 5.61, 39.51], [-2.25, 6.55, 39.51], [-4.11, 7.48, 39.33], [-3.18, 4.69, 37.24], [-2.25, 6.55, 37.31], [-5.05, 5.62, 37.31], [-5.04, 5.62, 35.2], [-2.26, 6.54, 35.2], [-4.11, 7.48, 35.11], [-3.19, 4.66, 33.01], [-2.24, 6.53, 33.08], [-5.06, 5.58, 33.08], [-5.08, 5.67, 30.99], [-2.28, 6.58, 30.99], [-4.12, 7.48, 31.19]], "largest_force_eV_per_A": 0.078}, "notes_on_the_results": {"known_limit": "Against measurements of liquid metals on crystals with a gap, this method's works of separation did worse than predicting no change. They are those of ideal, clean faces, and can be many times the measured ones, above all on diamond, SiC and nitrides. Our DFT code often warns that a k-mesh, which is shifted off Γ, lacks the crystal's symmetry. For 107 bulk crystals with that warning, the HSE06 gaps were within 0.1 eV of VASP's. Its effect on the slabs is untested. ", "warnings": ["Li₂AgSb's bare levels, and so the dipole, are those of its partly filled plane, and may be far from a real surface's. So may the line-up, where the crystals hardly bond.", "The Fermi level has reached r²SCAN's own valence band, whose carriers hold it back, so the barriers are less sure. The edges are read just behind the relaxed atoms.", "A negative barrier's size isn't reliable, since the edges were corrected after the charge had settled, and the k-mesh misses the band's extremum. It means that there is little or no barrier, and that the other is about the gap.", "The joined cell has rearranged, moving an atom of Li in Li₂AgSb by 2.7 Å, and another search could end elsewhere."]}, "run_times": ["structure search with the learned potential PET-MAD and D3 (202 atoms): 612 s on 16 vCPUs (AMD EPYC).", "r²SCAN+rVV10 potentials and edges of a bulk crystal in our DFT code (4 atoms): 6 s on 16 vCPUs (AMD EPYC).", "HSE06 band edges of a bulk crystal in our DFT code (4 atoms): 9 s on 16 vCPUs (AMD EPYC).", "r²SCAN+rVV10 relaxation of a slab in our DFT code, 5 runs (90 to 202 atoms): 54 to 1,134 s each on 16 vCPUs (AMD EPYC, Intel Xeon).", "r²SCAN+rVV10 single point of a slab in our DFT code, 2 runs (202 atoms): 217 to 250 s each on 60 vCPUs (AMD EPYC, Intel Xeon).", "r²SCAN+rVV10 single point of a slab in our DFT code, 3 runs (90 to 112 atoms): 30 to 172 s each on 16 vCPUs (AMD EPYC, Intel Xeon)."]}